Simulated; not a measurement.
{"formula": "PaTiO4", "space_group": "P2/c", "property": "effective masses", "method": {"name": "r²SCAN without spin–orbit coupling or phonons, as the bare bands' conductivity masses, averaged over each edge's carriers at 300 K", "program": "The DFT code and BoltzTraP2 26.3.1", "known_error": "We have no test on magnets or on bands as narrow as its holes', whose masses depend strongly on the functional, and whose real carriers often hop as small polarons."}, "notes": ["A carrier's mass is the harmonic mean over directions.", "The distance to the next band is the least at one k-point, among the states within 0.1 eV of the edge.", "The moments are held in their order, which a real crystal may have lost at 300 K. Another order, even of nearly the same energy, can halve or double a heavy mass.", "Values are capped at 50 mₑ. A heavier mass is only rough, and the interpolation's noise can make it far too light.", "In reality an actinide's 5f bands are much changed by spin–orbit coupling and by correlation, which are left out, so the figures for any edge that is made of them are only a rough guide.", "The remaining notes are on the crystal's structure and ground state.", "Few compounds of Pa have been made, so a missing competing phase is likelier than usual.", "r²SCAN can choose the wrong magnetic order, or give one to a crystal that really has none."], "caution": "Some of these results are doubtful; see the notes after them.", "values": {"electron_mass_mₑ": 2.9, "electron_masses_by_direction_mₑ": {"at 10° from the normal to the bc plane": 1.2, "at 10° from c": 9.6, "along b": 10}, "electron_density_of_states_mass_mₑ": 5.8, "effective_density_of_conduction_states_at_300_K_per_cm3": 3.5e+20, "distance_to_the_next_conduction_band_of_its_spin_eV": 0.0, "hole_mass_mₑ": 28, "hole_masses_by_direction_mₑ": {"at 10° from the normal to the bc plane": 15, "at 10° from c": 44, "along b": "over 50"}, "hole_density_of_states_mass_mₑ": 26, "effective_density_of_valence_states_at_300_K_per_cm3": 3.3e+21, "distance_to_the_next_valence_band_of_its_spin_eV": 0.0}, "structure": {"cell": {"a": 5.083, "b": 5.391, "c": 5.294, "beta": 97.98}, "sites": [["Pa", "2e", 0, 0.2372, 0.25], ["Ti", "2f", 0.5, 0.6857, 0.25], ["O", "4g", 0.2383, 0.0749, 0.5997], ["O", "4g", 0.2561, 0.4415, 0.9889]], "relaxed_in": "r²SCAN", "starting_structure": "a guess, made by putting other elements into another crystal's structure, and relaxing or resizing it with learned potentials"}, "ground_state": {"method": "r²SCAN", "program": "dft", "energy_above_hull_meV_per_atom": 0, "magnetic_order": "antiferromagnetic"}, "notes_on_the_results": {"notes": ["Holes: 14.6 mₑ at 10° from the normal to the bc plane, 43.5 at 10° from c and 65 along b, with a harmonic mean of 28.0. Their density-of-states mass, with all bands and valleys, is 26.0 mₑ. At the edge's own wavevector, the next band of its spin lies 0.06 eV lower. Among the states within 0.1 eV of the edge, that vertical distance falls to zero.", "The gap of these bands, 0.43 eV, is well under HSE06's, 1.48, but HSE06 can overstate the gaps of such compounds, so either may be the nearer.", "The real crystal may be a metal, without these band edges.", "The magnetic cell is twice as large as the crystal's primitive cell. That folds the bands, so the next band can be the same one, brought from another wavevector.", "A check of the slopes at some points suggests that the interpolation makes the holes about 8% too heavy.", "The remaining notes are on the crystal's structure and ground state.", "Without a U, the gap in r²SCAN of a compound with moments on an open d shell can be several times too narrow."]}, "run_times": {"this_property": ["r²SCAN single point with band energies, 6 runs (24 atoms, 320 k-points, spin-polarised): from 41 s (bands at 257 k-points) to 2.5 min (bands at 320 k-points) on 16 vCPUs, summing to 8.5 min.", "BoltzTraP2, band interpolation and Boltzmann transport (24 atoms, 32 bands, 567 irreducible k-points): 10 s on 4 vCPUs (AMD EPYC).", "Together these used 2.3 vCPU-hours."]}}